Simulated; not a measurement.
{"title": "Ordered monolayers of R–PO(OH)₂ (R = biphenyl-4-yl) on bare Rh(111)", "method": "Plane-wave PAW DFT in VASP 6.6.1, at 0 K with no vibrations. rev-vdW-DF2 relaxed the structures, and r²SCAN+rVV10, optB88-vdW and BEEF-vdW are single points on those. The three vdW-DFs use VASP's recommended PAW datasets at 500 eV, and r²SCAN+rVV10 harder ones at 600 eV. The single points have real-space projectors, a dipole correction and on a metal a finer mesh of k-points than the relaxations. Smearing is Gaussian, of 0.15 eV on a metal and otherwise 0.03, and energies are extrapolated to none. At each density, rigid molecules with extended chains were packed from random starts, the learned potential PET-MAD-S with D3 relaxed and varied the best of those, and DFT relaxed the lowest few. The free molecule is the lowest of up to four conformers, with its chain extended. A second search on the potential began from the lowest arrangements of the heads and their protons that it had found with ethyl tails.", "known_errors": "This kind of calculation missed our marks against measured monolayers, each of which was compared at its measured density, or else at the one with the lowest energy per molecule. For 33 layers the change of work function was off by 0.5 to 0.6 eV (69 to 87%, by the functional), mostly too negative, which is about as poor as guessing one value. Only 8 of those were measured from a clean face, and there rev-vdW-DF2 was off by 0.4 eV (56%). The tilts of 22 were off by 23° (109%), mostly too large. The thicknesses of 13 were off by 18%, and the densities of 18 by 19%, both mostly too small. The energies are unchecked. A second, harder search of 55 random layers found a packing over 0.1 eV lower for 3 of them, by up to 0.3 eV (16%). It moved their changes of work function, which depend strongly on the packing, by about 0.14 eV (12%) on average, and by up to 1.6 eV. Finer k-points moved 16 layers' energies by at most 0.02 eV (0.3% on average). The layer is a perfect crystal with at most three molecules in its cell, on a flat face. So small a cell can space the heads unevenly, which overstates a layer's crowding. A real layer has disordered chains, domains and pinholes, and may rebuild the face, as thiolates do on Cu, Ag and Au by binding adatoms. The search started from the stated form of the head, with acidic protons free to move, so another form may be lower. No barrier to forming the layer, or to its falling apart, was calculated. The energies leave out the entropy that a gas loses on binding, and any solvent, so they don't by themselves say which density forms. ", "face": {"name": "bare Rh(111)", "made": "The slab was cut from the bulk crystal, with 4 atomic layers. The lowest 2 are held at the bulk's places. It keeps the lattice constants of r²SCAN+rVV10, and was relaxed again in each layer's own cell.", "caveat": "In r²SCAN+rVV10 this slab is slightly lower with weak magnetic moments, which are probably an artefact of the functional."}, "molecule": {"formula": "C₁₂H₁₁O₃P", "smiles": "OP(=O)(O)c1ccc(cc1)c1ccccc1", "R": "biphenyl-4-yl"}, "equation": "R–PO(OH)₂ → RPO₃H* + ½ H₂", "notation": "* marks what is on the face, and a negative energy is downhill from the clean face and the gas. A tilt is from the face's normal, and the thickness runs from the clean face's highest atom to each molecule's highest, both other than H, and is averaged over the cell's molecules. The change of work function is that of the vacuum level over the face, against that under the slab.", "layers": [{"molecules_per_nm²": 4.6, "area_per_molecule_Å²": 21.7, "molecules_in_the_cell": 2, "k_points": "5×9", "energy_of_the_equation_per_molecule_eV": {"rev-vdW-DF2": -2.03, "r²SCAN+rVV10": -2.41, "optB88-vdW": -2.42, "BEEF-vdW": -1.17}, "energy_per_area_in_rev-vdW-DF2_eV_per_nm²": -9.3, "change_of_work_function_eV": {"rev-vdW-DF2": -2.17, "r²SCAN+rVV10": -2.11, "optB88-vdW": -2.14, "BEEF-vdW": -1.96}, "work_function_of_the_clean_slab_eV": {"rev-vdW-DF2": 5.46, "r²SCAN+rVV10": 5.25, "optB88-vdW": 5.46, "BEEF-vdW": 5.36}, "tilt_of_each_tail_degrees": [18, 21], "thickness_Å": 11.3, "each_molecule's_bonds_to_the_face_Å": ["O–Rh 2.11, O–Rh 2.17", "O–Rh 2.11, O–Rh 2.12"], "packings_relaxed_with_the_potential": 240, "DFT's_other_packings_above_it_eV_per_molecule": [0.09, 0.09, 0.13]}, {"molecules_per_nm²": 4.02, "area_per_molecule_Å²": 24.9, "molecules_in_the_cell": 2, "k_points": "6×6", "energy_of_the_equation_per_molecule_eV": {"rev-vdW-DF2": -2.27, "r²SCAN+rVV10": -2.58, "optB88-vdW": -2.67, "BEEF-vdW": -1.6}, "energy_per_area_in_rev-vdW-DF2_eV_per_nm²": -9.1, "change_of_work_function_eV": {"rev-vdW-DF2": -1.69, "r²SCAN+rVV10": -1.63, "optB88-vdW": -1.65, "BEEF-vdW": -1.49}, "work_function_of_the_clean_slab_eV": {"rev-vdW-DF2": 5.45, "r²SCAN+rVV10": 5.24, "optB88-vdW": 5.45, "BEEF-vdW": 5.36}, "tilt_of_each_tail_degrees": [32, 32], "thickness_Å": 10.5, "each_molecule's_bonds_to_the_face_Å": ["O–Rh 2.10, O–Rh 2.15", "O–Rh 2.09, O–Rh 2.16"], "packings_relaxed_with_the_potential": 239, "DFT's_other_packings_above_it_eV_per_molecule": [0.08, 0.08, 0.15]}, {"molecules_per_nm²": 3.22, "area_per_molecule_Å²": 31.1, "molecules_in_the_cell": 1, "k_points": "6×9", "energy_of_the_equation_per_molecule_eV": {"rev-vdW-DF2": -2.05, "r²SCAN+rVV10": -2.34, "optB88-vdW": -2.41, "BEEF-vdW": -1.56}, "energy_per_area_in_rev-vdW-DF2_eV_per_nm²": -6.6, "change_of_work_function_eV": {"rev-vdW-DF2": -1.35, "r²SCAN+rVV10": -1.28, "optB88-vdW": -1.31, "BEEF-vdW": -1.17}, "work_function_of_the_clean_slab_eV": {"rev-vdW-DF2": 5.46, "r²SCAN+rVV10": 5.25, "optB88-vdW": 5.46, "BEEF-vdW": 5.37}, "tilt_of_each_tail_degrees": [40], "thickness_Å": 9.8, "each_molecule's_bonds_to_the_face_Å": ["O–Rh 2.08, O–Rh 2.15"], "packings_relaxed_with_the_potential": 206, "DFT's_other_packings_above_it_eV_per_molecule": [0.03, 0.17]}], "between_the_densities": {"molecules_per_nm²_with_the_lowest_energy_per_molecule": {"rev-vdW-DF2": 4.02, "r²SCAN+rVV10": 4.02, "optB88-vdW": 4.02, "BEEF-vdW": 4.02}, "one_density_is_within_0.05_eV_of_the_lowest_in_every_method": true, "energy_of_each_added_molecule_eV": {"from 3.22 to 4.02 per nm²": {"rev-vdW-DF2": -3.1, "r²SCAN+rVV10": -3.6, "optB88-vdW": -3.7, "BEEF-vdW": -1.8}, "from 4.02 to 4.60 per nm²": {"rev-vdW-DF2": -0.4, "r²SCAN+rVV10": -1.2, "optB88-vdW": -0.7, "BEEF-vdW": 1.9}}, "note": "An added molecule's energy is a small difference between two layers, which magnifies their errors several times."}, "structure_of_one_layer": {"molecules_per_nm²": 4.6, "cell_Å": [[-6.696, -6.959, 0.0], [4.018, -2.32, 0.0], [0.0, 0.0, 36.0]], "atoms_Å": ["Rh 2.68 -3.09 1.00 held", "Rh 0.00 -1.55 3.19 held", "Rh 1.34 -2.33 5.39", "Rh 2.69 -3.08 7.57", "Rh 0.00 -3.09 1.00 held", "Rh 1.34 -3.87 3.19 held", "Rh -1.34 -2.32 5.36", "Rh -0.00 -3.11 7.55", "Rh -2.68 -7.73 1.00 held", "Rh -5.36 -6.19 3.19 held", "Rh -4.02 -6.96 5.36", "Rh -2.66 -7.73 7.55", "Rh 1.34 -0.77 1.00 held", "Rh 2.68 -1.55 3.19 held", "Rh -0.00 -0.00 5.37", "Rh 1.35 -0.78 7.51", "Rh -1.34 -5.41 1.00 held", "Rh 0.00 -6.19 3.19 held", "Rh -2.68 -4.64 5.35", "Rh -1.33 -5.40 7.48", "Rh -4.02 -5.41 1.00 held", "Rh -2.68 -6.19 3.19 held", "Rh -1.34 -6.97 5.37", "Rh -4.00 -5.38 7.56", "Rh -2.68 -3.09 1.00 held", "Rh -1.34 -3.87 3.19 held", "Rh 0.00 -4.64 5.35", "Rh -2.69 -3.10 7.52", "O -2.66 -2.82 10.18", "P -1.20 -2.20 10.31", "O -1.18 -0.81 9.67", "O -0.23 -3.24 9.71", "C -0.79 -2.04 12.05", "C -0.95 -0.82 12.73", "C -0.56 -0.71 14.06", "C -0.01 -1.80 14.77", "C 0.10 -3.02 14.08", "C -0.27 -3.14 12.75", "C 0.46 -1.66 16.17", "C 1.01 -2.75 16.87", "C 1.43 -2.64 18.19", "C 1.34 -1.42 18.86", "C 0.83 -0.32 18.18", "C 0.39 -0.43 16.86", "H 0.65 -4.40 10.09", "H -1.36 0.04 12.20", "H -0.69 0.26 14.55", "H 0.53 -3.89 14.57", "H -0.13 -4.09 12.24", "H 1.11 -3.71 16.37", "H 1.85 -3.52 18.69", "H 1.68 -1.33 19.90", "H 0.75 0.65 18.68", "H -0.02 0.45 16.38", "O -5.11 -7.34 10.36", "P -3.66 -6.70 10.32", "O -3.72 -5.33 9.65", "O -2.66 -7.68 9.67", "C -3.10 -6.54 12.01", "C -3.96 -6.66 13.10", "C -3.48 -6.55 14.41", "C -2.12 -6.31 14.67", "C -1.26 -6.19 13.55", "C -1.74 -6.29 12.25", "C -1.60 -6.20 16.06", "C -0.23 -6.01 16.32", "C 0.24 -5.86 17.62", "C -0.63 -5.90 18.71", "C -1.99 -6.14 18.47", "C -2.46 -6.29 17.17", "H -1.82 -8.97 10.18", "H -5.02 -6.87 12.94", "H -4.20 -6.65 15.22", "H -0.19 -6.03 13.69", "H -1.04 -6.23 11.41", "H 0.49 -5.99 15.51", "H 1.31 -5.71 17.79", "H -0.26 -5.78 19.73", "H -2.70 -6.19 19.30", "H -3.53 -6.46 17.03"]}, "run_times": ["rev-vdW-DF2 relaxation of a molecule in VASP, with the learned potential PET-MAD-S choosing the steps, 3 runs (27 atoms): 525 to 1,001 s each on 32 vCPUs (AMD EPYC).", "single points of a molecule in VASP, in rev-vdW-DF2, optB88-vdW, BEEF-vdW (27 atoms): 571 s on 32 vCPUs (AMD EPYC).", "single points of a molecule in VASP, in r²SCAN+rVV10 (27 atoms): 366 s on 32 vCPUs (AMD EPYC).", "rev-vdW-DF2 relaxation of a molecule in VASP, with the learned potential PET-MAD-S choosing the steps (2 atoms): 160 s on 8 vCPUs (AMD EPYC).", "single points of a molecule in VASP, in rev-vdW-DF2, optB88-vdW, BEEF-vdW (2 atoms): 206 s on 8 vCPUs (AMD EPYC).", "single points of a molecule in VASP, in r²SCAN+rVV10 (2 atoms): 183 s on 8 vCPUs (AMD EPYC).", "search over packings with the learned potential PET-MAD-S and D3, 12 runs (52 to 84 atoms): 280 to 699 s each on 32 vCPUs (AMD EPYC, Intel Xeon).", "rev-vdW-DF2 relaxation in VASP, with the learned potential PET-MAD-S choosing the steps, 8 runs (80 to 84 atoms): 1,445 to 5,269 s each on 32 vCPUs (AMD EPYC, Intel Xeon).", "rev-vdW-DF2 relaxation in VASP, with the learned potential PET-MAD-S choosing the steps, 10 runs (20 to 46 atoms): 926 to 2,733 s each on 16 vCPUs (AMD EPYC, Intel Xeon).", "single points in VASP, in rev-vdW-DF2, optB88-vdW, BEEF-vdW, 3 runs (80 to 84 atoms): 4,294 to 6,715 s each on 32 vCPUs (AMD EPYC, Intel Xeon).", "single points in VASP, in rev-vdW-DF2, optB88-vdW, BEEF-vdW, 5 runs (20 to 46 atoms): 3,075 to 5,858 s each on 16 vCPUs (AMD EPYC).", "single points in VASP, in r²SCAN+rVV10, 6 runs (20 to 84 atoms): 3,199 to 10,070 s each on 32 vCPUs (AMD EPYC, Intel Xeon).", "single points in VASP, in rev-vdW-DF2, with spin, 2 runs (80 to 84 atoms): 1,751 to 2,345 s each on 32 vCPUs (AMD EPYC).", "search over packings with the learned potential PET-MAD-S and D3, 6 runs (32 to 46 atoms): 213 to 377 s each on 16 vCPUs (AMD EPYC, Intel Xeon).", "single points in VASP, in rev-vdW-DF2, with spin (46 atoms): 1,702 s on 16 vCPUs (AMD EPYC)."]}